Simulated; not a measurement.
{"formula": "Cs3ReH8", "space_group": "I-42m", "property": "band gap", "method": {"name": "HSE06, without phonons or spin–orbit coupling, but for the values that name the coupling", "program": "dft", "known_error": "In our tests on 150 semiconductors to which it gave 1 to 4 eV, HSE06 missed the measured gap by 0.3 eV on average, and was up to about 1 eV too narrow in ionic ones."}, "notes": ["The change that spin–orbit coupling makes to the gap is from HSE06 made self-consistent with it."], "structure": {"cell": {"a": 6.891, "c": 8.612}, "sites": [["Cs", "2a", 0, 0, 0], ["Cs", "4d", 0, 0.5, 0.25], ["Re", "2b", 0, 0, 0.5], ["H", "8i", 0.1, 0.1, 0.338], ["H", "8i", 0.173, 0.173, 0.5512]], "relaxed_in": "r²SCAN", "starting_structure": "a guess, made by putting other elements into another crystal's structure, and relaxing or resizing it with learned potentials"}, "values": {"band_gap_eV": 2.93, "gap_type": "direct", "valence_top_at": "Γ", "conduction_bottom_at": "Γ", "least_direct_gap_eV": 2.93, "band_gap_with_spin_orbit_eV": 2.93, "least_direct_gap_with_spin_orbit_eV": 2.93}, "ground_state": {"method": "r²SCAN", "program": "dft", "energy_above_hull_meV_per_atom": 0, "band_gap_eV": 2.18, "band_gap_with_spin_orbit_eV": 2.19, "magnetic_order": "none"}, "run_times": {"this_property": ["HSE06 single point with band energies, 2 runs (12 atoms): 8 s (16 k-points, bands at 1 k-point) and 20 s (75 k-points, bands at 7 k-points) on 16 vCPUs (Intel Xeon).", "HSE06+SOC single point with band energies (12 atoms, 16 k-points, bands at 1 k-point): 33 s on 16 vCPUs (Intel Xeon).", "Together these used 16 vCPU-minutes."]}}